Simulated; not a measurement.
{"material": "Pm-3m FeNi₃(110) on R-3 CaMgC₂O₆(10-11)", "family": "metals on semiconductors and insulators", "design": {"substrate": "CaMgC2O6", "film": "FeNi3", "fit": 1}, "method": "One abrupt interface between two stoichiometric slabs in vacuum, at 0 K, with the film strained to the substrate. Each crystal was relaxed beforehand in r²SCAN+rVV10 in VASP. The learned potential PET-MAD ranked its faces and endings, and with D3 chose the arrangement, and but for a ferromagnet set the film's thinning and inner displacements and each slab's far face, which DFT holds as they are. r²SCAN+rVV10 in our DFT code (PAW, 480 eV, dipole correction) relaxed up to 6 Å on each side of the interface, and the same atoms of each slab alone, for up to three pairs of endings. The values are those of the pair with the highest work of separation less what its two cuts cost in the potential. Band edges are those of the unstrained bulk crystals in HSE06, plus any spin–orbit shift from r²SCAN in VASP, lined up by the atoms' potentials in each slab's middle, and followed to the interface along any field there.", "check_against_measurements": {"summary": "The barriers were compared with published measurements on 249 pairs, whatever face was measured and with a pair's two barriers related by its measured gap, and were 0.45 eV off for electrons and 0.53 for holes (root mean square), with the largest misses on wide gaps. Their differences between two substrates under one metal beat predicting none, though for electrons only narrowly without the gaps of over 5 eV, but those between two metals on one substrate didn't: they were 0.44 eV off against 0.38, though 70% of those measured at 0.2 eV or more had the right sign. The works were compared with those of 62 pairs, mostly from liquid drops on ceramics or glass and then raised by 28% (the median by which the solid metals' calculated surface energies exceed their liquids' measured surface tensions), and were 0.76 J/m² too high on average, most of all on nitrides, SiC and diamond, and their differences were worse than predicting none (1.04 against 0.54 J/m²). The dipole is unchecked. Where two metals' barriers were calculated to differ by 0.65 eV or more, the measured difference was typically a third of that, so a ranking of metals is the calculation's, and may not hold in real contacts. The 25 electron barriers that were calculated at 0.6 eV or less, with 1.5 eV or more for holes, were 0.5 eV too low on average. About a fifth of the library was added after this comparison: most of its magnets, ordered alloys and semimetals, every crystal of over 24 atoms, and those with Pr, Nd or a noble gas. Eleven electron barriers with those metals, seven of them Cr's, were then 0.77 eV off, or 0.43 without Cr on BN, which was 2.2 eV too low. Three more were stopped unfinished.", "properties": {"electron barrier": {"bar": "missed, with an error in a change of substrate of 0.63 eV, against a bar of 0.40 and 1.31 for predicting no change", "least_change_taken_as_resolved": "0.65 eV"}, "hole barrier": {"bar": "missed, with an error in a change of substrate of 0.80 eV, against a bar of 0.40 and 1.71 for predicting no change", "least_change_taken_as_resolved": "0.8 eV"}}, "failed": {"a barrier's change between two metals on one substrate": "an error of 0.44 eV, against a bar of 0.40 and 0.38 for predicting no change", "work of separation": "an error in a change of 1.04 J/m², against a bar of 0.45 and 0.54 for predicting no change"}}, "known_limit": "Against measurements of liquid metals on crystals with a gap, this method's works of separation did worse than predicting no change. They are those of ideal, clean faces, and can be many times the measured ones, above all on diamond, SiC and nitrides. Where a line on other endings gives only their values, their warnings weren't printed. Such an ending may have a field, charge in its bands, next to no gap or rearranged atoms, as about half of those in a test of junctions did. Our DFT code often warns that a k-mesh, which is shifted off Γ, lacks the crystal's symmetry. For 107 bulk crystals with that warning, the HSE06 gaps were within 0.1 eV of VASP's. Its effect on the slabs is untested.", "warnings": ["CaMgC₂O₆'s bare levels, and so the dipole, are those of its partly filled plane, and may be far from a real surface's.", "Nothing tests whether the two crystals would react, or whether this interface could be grown. Other faces, endings or oxygen contents can give very different values."], "caution": "Some of these results are doubtful; see the notes after them.", "substrate": {"formula": "CaMgC2O6", "space_group": "R-3", "lattice_lengths_A": [4.799, 4.799, 15.788], "face": "(10-11)", "cells_in_the_ending": 2, "outer_planes_before_relaxing": "CaO₂, C₂O₂ at 1.2 Å, Mg₂O₄ at 2.2 Å", "hse06_gap_eV": 7.2, "spin_orbit_coupling_included": false, "bare_ionisation_energy_eV": 7.43, "bare_electron_affinity_eV": 0.24}, "film": {"formula": "FeNi3", "space_group": "Pm-3m", "lattice_lengths_A": [3.505, 3.505, 3.505], "face": "(110)", "cells_in_the_ending": 1, "outer_planes_before_relaxing": "Ni₂, FeNi at 1.2 Å, Ni₂ at 2.5 Å", "bare_work_function_eV": 4.49}, "fit": "3 cells of FeNi₃(110) on 2 of CaMgC₂O₆(10-11), with [1-10] along [1-210], in 52.2 Å² and 160 atoms; the film is strained by +3.5% and −3.2% in the plane and −0.2% along its normal", "values": {"electron_barrier_eV": 2.59, "hole_barrier_eV": 4.61, "work_of_separation_J_per_m2": 0.77, "shortest_distance_across_A": 2.03, "interface_dipole_eV": 1.67}, "standard_errors": {}, "definitions": {"electron_barrier_eV": "The substrate's conduction edge less the Fermi level.", "hole_barrier_eV": "The Fermi level less the substrate's valence edge.", "work_of_separation_J_per_m2": "The energy to part the interface into two relaxed slabs, with the film still strained.", "shortest_distance_across_A": "The shortest distance between an atom of the substrate and one of the film.", "interface_dipole_eV": "How far joining raises the film's levels against the substrate's, from where a common vacuum level puts them."}, "search": ["the learned potential PET-MAD, with D3's dispersion, relaxed 32 placings of 2 pairs of endings, and has a work of separation of 0.82 J/m² for this one", "CaMgC₂O₆(10-11) is made neutral by a partly filled outer plane, and ends, before relaxing and in 2 cells of its face, in CaO₂, C₂O₂ at 1.2 Å, Mg₂O₄ at 2.2 Å", "FeNi₃ ends, before relaxing and in one cell of its face, in Ni₂, FeNi at 1.2 Å, Ni₂ at 2.5 Å", "the potential has no spin, and was given Cr in place of Fe", "in the search, ferromagnetic FeNi₃ kept its bulk's structure throughout"], "other_endings": ["in the same DFT with FeNi₃ ending in FeNi, Ni₂ at 1.2 Å, FeNi at 2.5 Å, which ranks 0.04 J/m² behind: electron barrier 2.57 eV, hole barrier 4.62 eV, dipole +1.37 eV and work of separation 0.72 J/m²"], "bonding": "shortest distance across 2.03 Å (Ni–O, the film's atom first); contacts within 1.17 times their covalent radii and 0.7 Å of both atoms' shortest: Ni–O 3.8 per nm² at 2.03–2.07 Å, Ni–Ca 1.9 per nm² at 2.77 Å, Fe–Ca 1.9 per nm² at 3.12 Å", "structure": {"cell_A": [[4.799, 0.0, 0.0], [0.0, 10.884, 0.0], [0.0, 0.0, 46.08]], "symbols": "O O Ca C C O O O O Mg Mg O O O O C C O O Ca Ca O O C C O O O O Mg Mg O O O O C C O O Ca Ca O O C C O O O O Mg Mg O O O O C C O O Ca Ca O O C C O O O O Mg Mg O O O O C C O O Ca Ca O O C C O O O O Mg Mg O O O O C C Ca O O Fe Ni Ni Ni Fe Ni Ni Ni Fe Ni Ni Ni Fe Ni Ni Ni Fe Ni Ni Ni Fe Ni Ni Ni Fe Ni Ni Ni Fe Ni Ni Ni Fe Ni Ni Ni Fe Ni Ni Ni Fe Ni Ni Ni Fe Ni Ni Ni Fe Ni Ni Ni Fe Ni Ni Ni Fe Ni Ni Ni", "substrate_atoms": 100, "positions_from_the_learned_potential_A": [[1.51, 3.62, 6.9], [4.6, 6.49, 6.52], [2.39, 5.7, 6.83], [2.29, 2.82, 7.58], [0.13, 7.3, 7.44], [3.52, 2.69, 7.3], [1.38, 7.64, 7.53], [1.74, 2.25, 8.6], [4.09, 7.71, 8.33], [0.09, 3.42, 8.55], [2.43, 8.93, 8.69], [3.45, 4.98, 8.76], [0.89, 10.18, 8.65], [1.3, 5.1, 9.3], [3.6, 10.37, 9.39], [2.53, 5.1, 9.65], [0.08, 10.41, 9.58], [4.25, 2.74, 10.39], [1.9, 8.05, 10.43], [4.8, 6.66, 10.55], [2.42, 1.19, 10.52], [2.88, 5.32, 10.85], [0.5, 10.73, 10.77], [4.78, 2.99, 11.54], [2.4, 8.38, 11.57], [1.26, 2.99, 11.67], [3.68, 8.41, 11.7], [4.03, 3.19, 12.56], [1.63, 8.64, 12.56], [2.4, 4.46, 12.59], [4.8, 9.9, 12.59], [0.77, 5.72, 12.62], [3.17, 0.28, 12.62], [3.52, 5.95, 13.48], [1.12, 0.51, 13.48], [4.8, 5.97, 13.63], [2.4, 0.53, 13.63], [1.89, 3.69, 14.44], [4.29, 9.13, 14.44], [2.4, 7.71, 14.6], [4.8, 2.27, 14.6], [0.51, 6.29, 14.77], [2.91, 0.85, 14.77], [2.4, 4.01, 15.58], [4.8, 9.45, 15.58], [3.68, 4.03, 15.73], [1.28, 9.47, 15.73], [1.63, 4.25, 16.58], [4.03, 9.69, 16.58], [4.8, 5.52, 16.61], [2.4, 0.08, 16.61], [3.17, 6.78, 16.64], [0.77, 1.34, 16.64], [1.12, 7.01, 17.5], [3.52, 1.57, 17.5], [2.4, 7.03, 17.65], [4.8, 1.59, 17.65], [4.29, 4.75, 18.46], [1.89, 10.19, 18.46], [4.8, 8.77, 18.62], [2.4, 3.33, 18.62], [2.91, 7.35, 18.79], [0.51, 1.9, 18.79], [4.8, 5.06, 19.6], [2.4, 10.51, 19.6], [1.28, 5.09, 19.75], [3.68, 10.53, 19.75], [4.03, 5.31, 20.6], [1.63, 10.75, 20.6], [2.4, 6.58, 20.63], [4.8, 1.13, 20.63], [0.77, 7.84, 20.66], [3.17, 2.4, 20.66], [3.54, 8.02, 21.58], [1.13, 2.61, 21.54], [0.02, 8.05, 21.68], [2.41, 2.64, 21.66], [1.96, 5.71, 22.41], [4.31, 0.3, 22.48], [2.38, 9.84, 22.63], [4.79, 4.37, 22.6], [0.55, 8.32, 22.83], [2.93, 2.96, 22.8], [2.28, 5.97, 23.61], [4.74, 0.58, 23.67], [3.52, 5.96, 23.99], [1.22, 0.57, 23.87], [1.36, 6.14, 24.49], [3.93, 0.79, 24.62], [4.74, 7.64, 24.65], [2.4, 2.05, 24.5], [2.96, 8.74, 24.66], [0.7, 3.24, 24.71], [1.3, 8.29, 26.12], [3.46, 3.37, 25.64], [2.52, 8.26, 25.75], [4.72, 3.63, 25.64], [2.49, 5.4, 26.36], [3.41, 7.57, 26.44], [0.36, 4.41, 26.58], [2.19, 5.71, 39.56], [4.59, 5.71, 39.56], [3.39, 7.52, 38.33], [0.99, 7.52, 38.33], [4.59, 5.71, 37.09], [2.19, 5.71, 37.09], [0.99, 7.52, 35.85], [3.39, 7.52, 35.85], [2.19, 5.71, 34.62], [4.59, 5.71, 34.62], [3.39, 7.52, 33.38], [0.99, 7.52, 33.38], [4.59, 5.71, 32.14], [2.19, 5.71, 32.14], [0.99, 7.52, 30.91], [3.39, 7.52, 30.91], [2.19, 5.71, 29.67], [4.59, 5.71, 29.67], [3.39, 7.52, 28.43], [0.99, 7.52, 28.43], [2.19, 9.33, 39.56], [4.59, 9.33, 39.56], [3.39, 0.26, 38.33], [0.99, 0.26, 38.33], [4.59, 9.33, 37.09], [2.19, 9.33, 37.09], [0.99, 0.26, 35.85], [3.39, 0.26, 35.85], [2.19, 9.33, 34.62], [4.59, 9.33, 34.62], [3.39, 0.26, 33.38], [0.99, 0.26, 33.38], [4.59, 9.33, 32.14], [2.19, 9.33, 32.14], [0.99, 0.26, 30.91], [3.39, 0.26, 30.91], [2.19, 9.33, 29.67], [4.59, 9.33, 29.67], [3.39, 0.26, 28.43], [0.99, 0.26, 28.43], [2.19, 2.08, 39.56], [4.59, 2.08, 39.56], [3.39, 3.89, 38.33], [0.99, 3.89, 38.33], [4.59, 2.08, 37.09], [2.19, 2.08, 37.09], [0.99, 3.89, 35.85], [3.39, 3.89, 35.85], [2.19, 2.08, 34.62], [4.59, 2.08, 34.62], [3.39, 3.89, 33.38], [0.99, 3.89, 33.38], [4.59, 2.08, 32.14], [2.19, 2.08, 32.14], [0.99, 3.89, 30.91], [3.39, 3.89, 30.91], [2.19, 2.08, 29.67], [4.59, 2.08, 29.67], [3.39, 3.89, 28.43], [0.99, 3.89, 28.43]], "relaxed_positions_A": [[1.51, 3.62, 6.9], [4.6, 6.49, 6.52], [2.39, 5.7, 6.83], [2.29, 2.82, 7.58], [0.13, 7.3, 7.44], [3.52, 2.69, 7.3], [1.38, 7.64, 7.53], [1.74, 2.25, 8.6], [4.09, 7.71, 8.33], [0.09, 3.42, 8.55], [2.43, 8.93, 8.69], [3.45, 4.98, 8.76], [0.89, 10.18, 8.65], [1.3, 5.1, 9.3], [3.6, 10.37, 9.39], [2.53, 5.1, 9.65], [0.08, 10.41, 9.58], [4.25, 2.74, 10.39], [1.9, 8.05, 10.43], [4.8, 6.66, 10.55], [2.42, 1.19, 10.52], [2.88, 5.32, 10.85], [0.5, 10.73, 10.77], [4.78, 2.99, 11.54], [2.4, 8.38, 11.57], [1.26, 2.99, 11.67], [3.68, 8.41, 11.7], [4.03, 3.19, 12.56], [1.63, 8.64, 12.56], [2.4, 4.46, 12.59], [4.8, 9.9, 12.59], [0.77, 5.72, 12.62], [3.17, 0.28, 12.62], [3.52, 5.95, 13.48], [1.12, 0.51, 13.48], [4.8, 5.97, 13.63], [2.4, 0.53, 13.63], [1.89, 3.69, 14.44], [4.29, 9.13, 14.44], [2.4, 7.71, 14.6], [4.8, 2.27, 14.6], [0.51, 6.29, 14.77], [2.91, 0.85, 14.77], [2.4, 4.01, 15.58], [4.8, 9.45, 15.58], [3.68, 4.03, 15.73], [1.28, 9.47, 15.73], [1.63, 4.25, 16.58], [4.03, 9.69, 16.58], [4.8, 5.52, 16.61], [2.4, 0.08, 16.61], [3.17, 6.78, 16.64], [0.77, 1.34, 16.64], [1.12, 7.01, 17.5], [3.52, 1.57, 17.5], [2.4, 7.03, 17.65], [4.8, 1.59, 17.65], [4.29, 4.75, 18.46], [1.89, 10.19, 18.46], [4.8, 8.77, 18.62], [2.4, 3.33, 18.62], [2.91, 7.35, 18.79], [0.51, 1.9, 18.79], [4.8, 5.06, 19.6], [2.4, 10.51, 19.6], [1.28, 5.09, 19.75], [3.68, 10.53, 19.75], [4.03, 5.31, 20.6], [1.63, 10.75, 20.6], [2.4, 6.58, 20.63], [4.8, 1.13, 20.63], [0.77, 7.84, 20.66], [3.17, 2.4, 20.66], [3.54, 8.04, 21.57], [1.12, 2.63, 21.51], [0.01, 8.06, 21.68], [2.4, 2.64, 21.66], [1.94, 5.71, 22.41], [4.31, 0.3, 22.45], [2.39, 9.86, 22.67], [4.79, 4.36, 22.64], [0.55, 8.32, 22.83], [2.91, 2.95, 22.8], [2.3, 5.98, 23.6], [4.72, 0.58, 23.65], [3.55, 5.99, 23.93], [1.2, 0.59, 23.86], [1.41, 6.15, 24.51], [3.89, 0.79, 24.58], [4.74, 7.63, 24.68], [2.36, 2.07, 24.56], [2.97, 8.77, 24.62], [0.67, 3.24, 24.66], [1.31, 8.32, 26.09], [3.44, 3.43, 25.59], [2.52, 8.27, 25.72], [4.71, 3.66, 25.6], [2.51, 5.4, 26.46], [3.42, 7.58, 26.39], [0.37, 4.43, 26.53], [2.15, 5.73, 39.46], [4.55, 5.73, 39.46], [3.35, 7.55, 38.23], [0.95, 7.55, 38.23], [4.55, 5.73, 36.99], [2.15, 5.73, 36.99], [0.95, 7.55, 35.75], [3.35, 7.55, 35.75], [2.15, 5.73, 34.52], [4.55, 5.73, 34.52], [3.35, 7.54, 33.29], [0.95, 7.54, 33.29], [4.55, 5.74, 32.04], [2.15, 5.74, 32.07], [0.96, 7.56, 30.82], [3.35, 7.55, 30.82], [2.14, 5.75, 29.54], [4.55, 5.76, 29.6], [3.38, 7.59, 28.43], [0.98, 7.63, 28.41], [2.15, 9.36, 39.46], [4.55, 9.36, 39.46], [3.35, 0.29, 38.23], [0.95, 0.29, 38.23], [4.55, 9.36, 36.99], [2.15, 9.36, 36.99], [0.95, 0.29, 35.75], [3.35, 0.29, 35.75], [2.15, 9.36, 34.52], [4.55, 9.36, 34.52], [3.35, 0.29, 33.3], [0.95, 0.29, 33.3], [4.55, 9.35, 32.06], [2.15, 9.35, 32.08], [0.95, 0.28, 30.87], [3.34, 0.28, 30.87], [2.16, 9.37, 29.56], [4.56, 9.39, 29.62], [3.33, 0.3, 28.49], [0.94, 0.29, 28.48], [2.15, 2.1, 39.46], [4.55, 2.1, 39.46], [3.35, 3.92, 38.23], [0.95, 3.92, 38.23], [4.55, 2.1, 36.99], [2.15, 2.1, 36.99], [0.95, 3.92, 35.75], [3.35, 3.92, 35.75], [2.15, 2.1, 34.52], [4.55, 2.1, 34.52], [3.35, 3.92, 33.31], [0.95, 3.92, 33.29], [4.55, 2.1, 32.07], [2.15, 2.1, 32.08], [0.96, 3.93, 30.83], [3.35, 3.92, 30.9], [2.12, 2.09, 29.57], [4.53, 2.06, 29.66], [3.33, 3.85, 28.61], [0.87, 3.9, 28.46]], "largest_force_eV_per_A": 0.199}, "notes_on_the_results": {"warnings": ["The interface has rearranged, moving an atom of O in CaMgC₂O₆ by 2.0 Å. The work includes that, and another search could end elsewhere."]}, "run_times": ["structure search with the learned potential PET-MAD and D3 (160 atoms): 537 s on 16 vCPUs (AMD EPYC).", "r²SCAN+rVV10 potentials and edges of a bulk crystal in our DFT code (10 atoms): 6 s on 16 vCPUs (AMD EPYC).", "HSE06 band edges of a bulk crystal in our DFT code (10 atoms): 7 s on 16 vCPUs (Intel Xeon).", "r²SCAN+rVV10 relaxation of a slab in our DFT code, 6 runs (60 to 160 atoms): 66 to 3,615 s each on 16 vCPUs (AMD EPYC, Intel Xeon).", "r²SCAN+rVV10 single point of a slab in our DFT code, 2 runs (160 atoms): 817 to 858 s each on 60 vCPUs (AMD EPYC, Intel Xeon).", "r²SCAN+rVV10 single point of a slab in our DFT code, 3 runs (60 to 100 atoms): 60 to 147 s each on 16 vCPUs (AMD EPYC)."]}